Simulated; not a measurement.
{"reaction": "CoCp(CO) + H2O → CoHCp(OH)(CO)", "what": "Oxidative addition in the gas: the metal inserts into the O–H bond of H2O.", "abbreviations": {"Cp": "cyclopentadienyl, C5H5"}, "about": "One reaction of two uncharged molecules in the gas. The first is a precursor for atomic layer or chemical vapour deposition, a fragment of one or the product of its earlier exchanges, and the other a co-reactant, etchant, by-product or radical that it may meet. Such reactions run where doses overlap, and are only analogues of those on a surface. The reaction was listed by rule, so the same pair may react faster in another way, and its molecules may never have been made. Each is taken as a monomer, though some, such as BH3 and many of Al's, dimerise. Formulas show which atoms are joined, and no multiple bonds.", "method": {"program": "PySCF 2.15.1, in Gaussian basis sets with density fitting. Elements beyond Kr have scalar-relativistic core potentials, and lighter ones no relativity.", "search": "The learned potential OrbMol-v2 searched each molecule's shapes, conformers and spins. It sought the path from random guesses with the bonds half made, and by drawing the free molecules together, and followed each saddle down on both sides. Isomers of one complex are taken to interconvert freely.", "structures": "The lowest few forms of each molecule and the lowest path's saddles were relaxed in ωB97X-D3(BJ), in def2-TZVP with def2-SVP on C and H. So were that path's intermediates, and the reactants' complex and the deepest one where the potential binds them by over 34 kJ/mol, in one whole spin. That functional also gave the harmonic vibrations (by finite differences), the dipoles, the Mayer bond orders and the Hirshfeld charges, whose free atoms are spherical, spin-restricted Hartree–Fock ones.", "energies": "Single points on those structures in def2-TZVPD, with no counterpoise correction. ωB97M-V is the main method, and each molecule has the spin that is lowest in it. Open shells are unrestricted, and so is a singlet saddle, pair's complex or molecule with a partly filled d shell, where ωB97X-D3(BJ) finds that lower. Those states were tested for stability only in that functional, from which the others start. The d⁰ molecules of Cr, Ru and Os were tested too, unless a doubt says otherwise, but are taken as open shells only where all four functionals prefer that by 8 kJ/mol or more, since exact exchange favours it. Other singlet molecules are restricted and untested. r²SCAN has no exact exchange, and usually puts barriers too low. Spin–orbit coupling is left out, but for the levels of free O, OH and halogen atoms, which are from separate first-order PBE0 runs in our DFT code.", "CCSD(T)": "On restricted Hartree–Fock orbitals with a frozen core, in def2-TZVPP, plus MP2's change on going to def2-QZVPP. It isn't extrapolated to a complete basis. Transition metals' outer s and p shells, and the d shells of Ga to Br and In to I, are correlated in these valence bases with no counterpoise correction, which overbinds their saddles and complexes (by up to 26 kJ/mol, or 39%, in a few tests in MP2).", "thermal_terms": "Ideal gases at 1 bar, of rigid rotors with unscaled harmonic vibrations, each in one conformer. The entropy of modes under about 100 cm⁻¹ is damped by Grimme's formula. All the methods share these terms.", "rates": "Transition-state theory from the free reactants over each saddle, with Eckart's tunnelling. That is in series with their meeting, as hard spheres 5 Å across, and with the products' parting, by detailed balance with such a meeting (or for a single product, with its falling apart at kT/h). They're forward rates, in the limit of high pressure, with any complex in a steady state. An error of 10 kJ/mol changes one eightfold at 300 °C. The shared entropies' error can be tenfold too, and isn't in the spread."}, "known_errors": ["Against measurements on small molecules, ωB97M-V missed three of our five marks. Its reaction enthalpies are off by 7 kJ/mol on average (8%) in 27 cases with no transition metal, which passed, and by 20 (24%) in 14 with one, which missed. Its 16 rates of abstraction are off threefold on average, which passed. Its 12 other rates are off twentyfold, and their changes between like cases by 106%, which missed. The worst are its only two of transition metals: Ti(NMe2)4 with NH3 is ten million times too slow, for no known reason, and Fe(CO)4 with H2, which changes spin, 20,000 times too fast. Its 20 activation energies are off by 7 kJ/mol (42%), which missed. In that order CCSD(T), which lacks that Ti case, is off by 6%, 16%, elevenfold, eightfold and 21%. Four more cases have no calculated rate. Nearly all the rates are of silanes and germanes, and none is of Mo, W, Ru, Rh or Ir, nor of an exchange between centres, a silylation, an addition to an oxo or a transfer of O.", "In 47 random cases with a rate, most of them small, a separate search from other random starts gave one over ten times higher in 1 (2%), by 300,000 times, and over ten times lower in 2.", "DFT refines only the potential's lowest saddle for a stage, unless that fails. "], "molecules": {"CoCp(CO)": {"spin": "triplet", "charges_e": ["Co +0.15"], "dipole_D": 1.0, "symmetry_number": 1}, "H2O": {"spin": "singlet", "reacting_bonds": ["O–H 0.96 Å, order 1.00"], "dipole_D": 2.05, "symmetry_number": 2}, "CoHCp(OH)(CO)": {"spin": "singlet", "reacting_bonds": ["Co–O 1.87 Å, order 0.95", "Co–H 1.45 Å, order 0.83"], "charges_e": ["Co +0.10"], "dipole_D": 3.26, "symmetry_number": 1}}, "the_parted_bond_in_the_product": "O–H 2.36 Å, order 0.00", "reaction_enthalpy_at_298_K_kJ_mol": {"ωB97M-V": 56.1, "PW6B95-D3(BJ)": 66.2, "PBE0-D3(BJ)": 68.3, "r²SCAN-D4": 6.0, "CCSD(T)": 5.0, "range": "63.3 kJ/mol, 157% of their mean size", "signs": "agree"}, "of_which_zero_point_kJ_mol": 5.9, "reaction_entropy_at_298_K_J_mol_K": -160.9, "ωB97M-V_reaction_free_energy_at_1_bar_kJ_mol": {"100 °C": 116.2, "200 °C": 132.4, "300 °C": 148.3, "400 °C": 164.0}, "paths": [{"whole_spin": "singlet", "tries": 264, "path": "The lowest found. A lower one may exist.", "stages": [{"saddle_between": "the reactants' complex and the product, by descents on the potential, whose saddle is like this one", "imaginary_mode_cm-1": "1093i", "enthalpy_over_the_free_reactants_at_298_K_kJ_mol": {"ωB97M-V": 109.6, "PW6B95-D3(BJ)": 113.8, "PBE0-D3(BJ)": 111.4, "r²SCAN-D4": 46.4, "CCSD(T)": 47.8, "range": "67.4 kJ/mol, 79% of their mean size", "signs": "agree"}, "of_which_zero_point_kJ_mol": 2.2, "entropy_at_298_K_J_mol_K": -164.9, "parting": ["O–H 1.48 Å, order 0.22"], "forming": ["Co–O 1.91 Å, order 0.78", "Co–H 1.46 Å, order 0.66"], "charge_on_the_first_reactants_atoms_e": 0.13, "structure_Å": "Co 0.00 0.00 0.00; C 0.06 -1.19 1.78; H -0.01 -0.80 2.79; C -1.01 -1.62 0.97; H -2.06 -1.61 1.23; C -0.47 -2.00 -0.31; H -1.05 -2.33 -1.16; C 0.95 -1.86 -0.27; H 1.64 -2.08 -1.07; C 1.27 -1.29 1.00; H 2.27 -1.03 1.34; C 0.69 1.54 0.49; O 1.17 2.53 0.80; O -1.32 0.65 -1.22; H -1.39 1.61 -1.18; H 0.13 0.44 -1.38"}]}, {"whole_spin": "triplet", "tries": 240, "path": "The lowest found. A lower one may exist.", "stages": [{"saddle_between": "the reactants' complex and the product, by descents on the potential, whose saddle is like this one", "imaginary_mode_cm-1": "850i", "enthalpy_over_the_free_reactants_at_298_K_kJ_mol": {"ωB97M-V": 142.2, "PW6B95-D3(BJ)": 145.8, "PBE0-D3(BJ)": 143.4, "r²SCAN-D4": 109.5, "range": "36.3 kJ/mol, 27% of their mean size", "signs": "agree"}, "of_which_zero_point_kJ_mol": -6.9, "entropy_at_298_K_J_mol_K": -136.1, "parting": ["O–H 1.65 Å, order 0.18"], "forming": ["Co–O 1.90 Å, order 0.86", "Co–H 1.46 Å, order 0.68"], "charge_on_the_first_reactants_atoms_e": 0.17, "spin_on_them": 1.99, "structure_Å": "Co 0.00 0.00 0.00; C 0.59 -1.46 1.55; H 0.51 -1.26 2.62; C -0.38 -2.12 0.74; H -1.36 -2.46 1.08; C 0.12 -2.19 -0.58; H -0.40 -2.60 -1.44; C 1.43 -1.61 -0.59; H 2.09 -1.55 -1.45; C 1.73 -1.19 0.73; H 2.66 -0.72 1.06; C 0.99 1.58 -0.40; O 1.62 2.52 -0.53; O -1.78 0.65 -0.10; H -0.59 0.86 1.02; H -2.39 -0.06 0.14"}], "lowest_complexes_found": [{"what": "the reactants' complex", "enthalpy_over_the_free_reactants_at_298_K_kJ_mol": {"ωB97M-V": -31.7, "PW6B95-D3(BJ)": -27.4, "PBE0-D3(BJ)": -28.2, "r²SCAN-D4": -31.0, "range": "4.3 kJ/mol, 15% of their mean size", "signs": "agree"}, "entropy_at_298_K_J_mol_K": -116.5, "parting": ["O–H 0.97 Å, order 0.97"], "forming": ["Co–O 2.25 Å, order 0.22", "Co–H 2.66 Å, order 0.00"], "charge_on_the_first_reactants_atoms_e": -0.17, "spin_on_them": 1.95}]}], "rates": {"whole_spin": "singlet", "°C": [100, 200, 300, 400], "log10_rate_constant_cm3_per_molecule_and_s": {"ωB97M-V": [-30.0, -26.7, -24.5, -22.9], "PW6B95-D3(BJ)": [-30.6, -27.2, -24.9, -23.3], "PBE0-D3(BJ)": [-30.3, -26.9, -24.7, -23.1], "r²SCAN-D4": [-21.2, -19.7, -18.7, -18.0], "CCSD(T)": [-21.3, -19.9, -18.9, -18.1], "range": [9.4, 7.5, 6.2, 5.3]}, "ωB97M-V_log10_chance_per_collision": [-20.7, -17.5, -15.3, -13.8], "ωB97M-V_limited_at_300_°C_by": "a saddle", "ωB97M-V_tunnelling_factor_at_the_highest_saddle": [2.3, 1.7, 1.4, 1.3]}, "doubts": ["A single product has to lose its energy in collisions, so at a reactor's low pressure the rate can be far lower, or the product may fall apart in another way.", "Some of these results are doubtful; see the notes after them."], "notes_on_the_results": {"doubts": ["CCSD(T) is unsure for CoHCp(OH)(CO), whose T1 diagnostic is 0.048.", "CCSD(T) is unsure for the singlet saddle, whose T1 diagnostic is 0.045.", "The rate is the singlet path's, which the reactants in their lowest spins can reach only by a change of spin. That crossing wasn't calculated, and can make it far slower.", "The triplet path, which the reactants enter with no crossing, gives a log10 rate constant of -26.1 at 300 °C in ωB97M-V, which is what would remain if they never crossed on the way in."]}, "run_times": ["search over shapes, conformers and spins, with the learned potential OrbMol-v2, 3 runs (3 to 16 atoms): 13 to 122 s each on 4 vCPUs (AMD EPYC, Intel Xeon).", "ωB97X-D3(BJ) relaxations and vibrations, and single points in four functionals, in PySCF, 2 runs (13 to 16 atoms): 1,400 to 2,728 s each on 8 vCPUs (AMD EPYC).", "ωB97X-D3(BJ) relaxations and vibrations, and single points in four functionals, in PySCF (3 atoms): 18 s on 4 vCPUs (AMD EPYC).", "search for a reaction's path, with the learned potential OrbMol-v2, 6 runs (16 atoms): 226 to 653 s each on 16 vCPUs (AMD EPYC, Intel Xeon).", "ωB97X-D3(BJ) saddle search and vibrations, and single points in four functionals, in PySCF, 2 runs (16 atoms): 701 to 1,925 s each on 8 vCPUs (AMD EPYC).", "CCSD(T) in a triple-zeta basis, and MP2 in that and a quadruple-zeta one, in PySCF, 3 runs (13 to 16 atoms): 3,759 to 19,295 s each on 32 vCPUs (AMD EPYC, Intel Xeon).", "ωB97X-D3(BJ) relaxation of a complex, its vibrations, and single points in four functionals, in PySCF (16 atoms): 2,186 s on 8 vCPUs (AMD EPYC).", "CCSD(T) in a triple-zeta basis, and MP2 in that and a quadruple-zeta one, in PySCF (3 atoms): 5 s on 4 vCPUs (AMD EPYC)."]}